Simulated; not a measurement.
{"material": "Fm-3m AcH₂(111) on P6₃mc CdSe(10-10)", "family": "metals on semiconductors and insulators", "design": {"substrate": "CdSe", "film": "AcH2", "fit": 1}, "method": "One abrupt interface between two stoichiometric slabs in vacuum, at 0 K, with the film strained to the substrate. Indices are on the axes of each space group's standard setting. Each crystal was relaxed beforehand in r²SCAN+rVV10 in VASP. The learned potential PET-MAD ranked its faces and endings, and with D3 chose the arrangement, and but for magnetic metals and some other magnets set the film's thinning and inner displacements and each slab's far face, which DFT holds as they are. r²SCAN+rVV10 in our DFT code (PAW, 480 eV, dipole correction) relaxed up to 6 Å on each side of the interface, and the same atoms of each slab alone, for up to three pairs of endings. The values are those of the pair with the highest work of separation less the cost of its two cuts, which is the potential's less what the bare slabs gain in DFT. Band edges are those of the unstrained bulk crystals in HSE06, plus any spin–orbit shift from r²SCAN in VASP, lined up by the atoms' potentials in each slab's middle, and followed to the interface along any field there.", "check_against_measurements": {"summary": "The barriers were compared with published measurements on 249 pairs, whatever face was measured and with a pair's two barriers related by its measured gap, and were 0.45 eV off for electrons and 0.53 for holes (root mean square), with the largest misses on wide gaps. Their differences between two substrates under one metal beat predicting none, though for electrons only narrowly without the gaps of over 5 eV, but those between two metals on one substrate didn't: they were 0.44 eV off against 0.38, though 70% of those measured at 0.2 eV or more had the right sign. The works were compared with those of 62 pairs, mostly from liquid drops on ceramics or glass and then raised by 28% (the median by which the solid metals' calculated surface energies exceed their liquids' measured surface tensions), and were 0.76 J/m² too high on average, most of all on nitrides, SiC and diamond, and their differences were worse than predicting none (1.04 against 0.54 J/m²). The dipole is unchecked. Where two metals' barriers were calculated to differ by 0.65 eV or more, the measured difference was typically a third of that, so a ranking of metals is the calculation's, and may not hold in real contacts. The 25 electron barriers that were calculated at 0.6 eV or less, with 1.5 eV or more for holes, were 0.5 eV too low on average. About a fifth of the library was added after this comparison: most of its magnets, ordered alloys and semimetals, every crystal of over 24 atoms, and those with Pr, Nd or a noble gas. Eleven electron barriers with those metals, seven of them Cr's, were then 0.77 eV off, or 0.43 without Cr on BN, which was 2.2 eV too low. Three more were stopped unfinished.", "properties": {"electron barrier": {"bar": "missed, with an error in a change of substrate of 0.63 eV, against a bar of 0.40 and 1.31 for predicting no change", "least_change_taken_as_resolved": "0.65 eV"}, "hole barrier": {"bar": "missed, with an error in a change of substrate of 0.80 eV, against a bar of 0.40 and 1.71 for predicting no change", "least_change_taken_as_resolved": "0.8 eV"}}, "failed": {"a barrier's change between two metals on one substrate": "an error of 0.44 eV, against a bar of 0.40 and 0.38 for predicting no change", "work of separation": "an error in a change of 1.04 J/m², against a bar of 0.45 and 0.54 for predicting no change"}}, "known_limit": "Against measurements of liquid metals on crystals with a gap, this method's works of separation did worse than predicting no change. They are those of ideal, clean faces, and can be many times the measured ones, above all on diamond, SiC and nitrides.", "warnings": ["Nothing tests how far the two crystals would react in time, or whether this interface could be grown. Other faces, endings or oxygen contents can give very different values."], "caution": "Some of these results are doubtful; see the notes after them.", "substrate": {"formula": "CdSe", "space_group": "P6_3mc", "lattice_lengths_A": [4.328, 4.328, 7.049], "face": "(10-10)", "cells_in_the_ending": 1, "outer_planes_before_relaxing": "CdSe, CdSe at 1.2 Å", "on_the_relaxed_bare_face": "each element's outermost atom lies at a depth of 0.0 Å for Se and 0.8 Å for Cd", "hse06_gap_eV": 1.46, "r2scan_rvv10_gap_without_spin_orbit_coupling_eV": 1.08, "spin_orbit_coupling_included": true, "bare_ionisation_energy_eV": 6.23, "bare_electron_affinity_eV": 4.77}, "film": {"formula": "AcH2", "space_group": "Fm-3m", "lattice_lengths_A": [5.901, 5.901, 5.901], "face": "(111)", "cells_in_the_ending": 1, "outer_planes_before_relaxing": "H, Ac at 0.9 Å, H at 1.7 Å", "on_the_relaxed_bare_face": "each element's outermost atom lies at a depth of 0.0 Å for H and 0.9 Å for Ac", "note": "The lattice lengths are the unstrained crystal's, and the bare levels the strained film's.", "bare_work_function_eV": 2.29}, "fit": "2 cells of AcH₂(111) on 1 of CdSe(10-10), with [10-1] along [1-210], in 30.5 Å² and 48 atoms; the film is strained by +3.7% and −2.5% in the plane and +0.0% along its normal", "values": {"electron_barrier_eV": -0.31, "hole_barrier_eV": 1.77, "work_of_separation_J_per_m2": 1.31, "shortest_distance_across_A": 3.13, "interface_dipole_eV": -2.17}, "standard_errors": {"electron_barrier_eV": 0.31, "hole_barrier_eV": 0.31, "interface_dipole_eV": 0.31}, "definitions": {"electron_barrier_eV": "The substrate's conduction edge less the Fermi level.", "hole_barrier_eV": "The Fermi level less the substrate's valence edge.", "work_of_separation_J_per_m2": "The energy to part the interface into two relaxed slabs, with the film still strained.", "shortest_distance_across_A": "The shortest distance between an atom of the substrate and one of the film.", "interface_dipole_eV": "How far joining raises the film's levels against the substrate's, from where a common vacuum level puts them.", "standard_errors": "Rough allowances for tied endings, a field in a slab, charge in r²SCAN's bands or a semimetal's gap on the k-mesh. They aren't statistical, and leave out the method's own error."}, "search": ["the learned potential PET-MAD, with D3's dispersion, relaxed 32 placings, and has a work of separation of 1.28 J/m² for this one", "CdSe ends, before relaxing and in one cell of its face, in CdSe, CdSe at 1.2 Å", "AcH₂ ends, before relaxing and in one cell of its face, in H, Ac at 0.9 Å, H at 1.7 Å"], "other_endings": [], "bonding": "shortest distance across 3.13 Å (Ac–Se, the film's atom first); contacts within 1.17 times their covalent radii and 0.7 Å of both atoms' shortest: Ac–Se 9.8 per nm² at 3.13–3.53 Å, Ac–Cd 9.8 per nm² at 3.34–3.43 Å", "structure": {"cell_A": [[4.328, 0.0, 0.0], [0.0, 7.049, 0.0], [0.0, 0.0, 48.0]], "symbols": "Cd Se Cd Se Cd Se Cd Se Cd Se Cd Se Cd Se Cd Se Cd Se Cd Se Cd Se Cd Se H Ac H H Ac H H Ac H H Ac H H Ac H H Ac H H Ac H H Ac H", "substrate_atoms": 24, "positions_from_the_learned_potential_A": [[2.17, 6.54, 8.07], [2.16, 4.15, 7.23], [0.0, 3.52, 8.58], [0.0, 0.8, 8.7], [0.0, 7.0, 11.22], [4.33, 4.35, 11.13], [2.16, 3.52, 12.41], [2.16, 0.87, 12.41], [2.16, 7.05, 14.91], [2.16, 4.39, 14.91], [0.0, 3.52, 16.16], [0.0, 0.87, 16.16], [4.33, 7.05, 18.66], [4.33, 4.39, 18.66], [2.16, 3.52, 19.91], [2.16, 0.87, 19.91], [2.16, 7.05, 22.41], [2.16, 4.39, 22.41], [0.0, 3.48, 23.56], [4.33, 0.84, 23.73], [4.32, 6.94, 26.17], [4.32, 4.32, 26.06], [2.16, 3.83, 27.57], [2.15, 0.88, 27.59], [4.32, 6.96, 40.77], [4.32, 2.28, 40.02], [2.15, 1.14, 39.2], [4.33, 2.29, 37.53], [2.16, 1.15, 36.65], [4.32, 0.03, 35.85], [2.15, 1.14, 34.14], [4.33, 0.05, 33.35], [4.32, 2.48, 32.45], [4.32, 0.13, 30.77], [4.32, 2.55, 29.91], [2.16, 1.4, 31.22], [2.15, 3.43, 40.77], [2.15, 5.8, 40.02], [4.31, 4.67, 39.2], [2.16, 5.81, 37.53], [4.32, 4.68, 36.65], [2.16, 3.55, 35.85], [4.32, 4.67, 34.14], [2.16, 3.51, 33.32], [2.16, 5.92, 32.59], [2.15, 3.68, 30.81], [2.16, 6.02, 30.08], [4.32, 4.92, 29.5]], "relaxed_positions_A": [[2.17, 6.54, 8.07], [2.16, 4.15, 7.23], [0.0, 3.52, 8.58], [0.0, 0.8, 8.7], [0.0, 7.0, 11.22], [4.33, 4.35, 11.13], [2.16, 3.52, 12.41], [2.16, 0.87, 12.41], [2.16, 7.05, 14.91], [2.16, 4.39, 14.91], [0.0, 3.52, 16.16], [0.0, 0.87, 16.16], [4.33, 7.05, 18.66], [4.33, 4.39, 18.66], [2.16, 3.52, 19.91], [2.16, 0.87, 19.91], [2.16, 7.05, 22.41], [2.16, 4.39, 22.41], [0.0, 3.48, 23.59], [4.33, 0.84, 23.72], [4.32, 6.99, 26.21], [4.32, 4.36, 26.04], [2.16, 3.84, 27.56], [2.16, 0.85, 27.65], [4.32, 6.97, 40.81], [4.32, 2.29, 40.06], [2.15, 1.15, 39.24], [4.33, 2.3, 37.57], [2.16, 1.16, 36.69], [4.32, 0.04, 35.89], [2.15, 1.16, 34.18], [4.32, 0.09, 33.34], [4.32, 2.51, 32.41], [4.32, 0.11, 30.75], [4.32, 2.53, 29.87], [2.16, 1.31, 31.37], [2.15, 3.44, 40.81], [2.15, 5.81, 40.06], [4.31, 4.68, 39.24], [2.16, 5.83, 37.57], [4.32, 4.69, 36.69], [2.16, 3.56, 35.89], [4.32, 4.68, 34.18], [2.16, 3.56, 33.33], [2.16, 5.94, 32.61], [2.16, 3.64, 30.83], [2.16, 5.97, 30.12], [4.32, 4.92, 29.66]], "largest_force_eV_per_A": 0.02}, "notes_on_the_results": {"warnings": ["The Fermi level has reached r²SCAN's own conduction band, whose carriers hold it back, so the barriers are less sure. The edges are read just behind the relaxed atoms.", "A negative barrier's size isn't reliable, since the edges were corrected after the charge had settled, and the k-mesh misses the band's extremum. It means that there is little or no barrier, and that the other is about the gap.", "The joined cell has rearranged, moving an atom of H in AcH₂ by 2.3 Å, and another search could end elsewhere."]}, "run_times": ["structure search with the learned potential PET-MAD and D3 (48 atoms): 77 s on 16 vCPUs (Intel Xeon).", "r²SCAN+rVV10 potentials and edges of a bulk crystal in our DFT code (4 atoms): 6 s on 16 vCPUs (AMD EPYC).", "HSE06 band edges of a bulk crystal in our DFT code (4 atoms): 26 s on 16 vCPUs (Intel Xeon).", "r²SCAN+rVV10 relaxation of a slab in our DFT code, 2 runs (24 to 48 atoms): 37 to 180 s each on 16 vCPUs (AMD EPYC).", "r²SCAN+rVV10 single point of a slab in our DFT code, 2 runs (24 to 48 atoms): 37 to 589 s each on 16 vCPUs (AMD EPYC, Intel Xeon).", "r²SCAN+rVV10 relaxation of a slab in our DFT code (24 atoms): 16 s on 16 vCPUs (AMD EPYC).", "r²SCAN+rVV10 single point of a slab in our DFT code (24 atoms): 47 s on 16 vCPUs (AMD EPYC)."]}